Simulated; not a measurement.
{"formula": "Sc2IrPd3Ge4", "space_group": "P-4m2", "property": "orbital make-up of the electronic states", "method": {"name": "r²SCAN, with Löwdin's projections of the states", "program": "our DFT code", "known_error": "In our tests on 61 crystals, our DFT code and VASP agreed within 0.05 eV on a centre and 1 point on a share nine times in ten, but another choice of orbitals often changes a share by 10 to 60% of itself, and typically moves a centre by 0.1 eV, or by 0.3 for an early metal's d and 0.7 for a metal's p."}, "notes": ["Our DFT code projects the states on free atoms' orbitals, made orthogonal by Löwdin's method, and our own script averages over energy, so counts and shares are approximate.", "A shell's centre is the mean energy of the middle 80% of its filled states, over all its element's atoms, and its marks are the means around their 10% and 90% points. Its count includes its share of the bonds, so a formally empty shell has one too.", "Energies are from the Fermi level, and states are counted down to −12 eV, or −17 for Sc 3d, Ge 4s and Ge 4p. A shell may have gaps between its marks, so its centre is a mean and needn't be a level. Weight in a distant band can pull a mark far out, and the centre too.", "Densities of states are of both spins, and are converged to about 5%, except beside narrow peaks and in dips. Those at the Fermi level are averaged over about 0.1 eV, so beside a steep edge they take in its tail.", "The rest of the states lies in shells that aren't named, such as most elements' outer s, or in no orbital, as between the atoms. Most metals' empty p shells aren't projected on, so their neighbours' counts and shares take in part of that weight.", "The d shell of Sc is wide enough to take in part of the neighbours' states, so its weight in the filled states and at the Fermi level can be too high.", "These states are calculated without spin–orbit coupling, which would split Ir 5d."], "structure": {"cell": {"a": 3.941, "c": 11.051}, "sites": [["Sc", "2g", 0, 0.5, 0.2276], ["Pd", "1a", 0, 0, 0], ["Pd", "2g", 0, 0.5, 0.6472], ["Ir", "1b", 0.5, 0.5, 0], ["Ge", "1c", 0.5, 0.5, 0.5], ["Ge", "1d", 0, 0, 0.5], ["Ge", "2g", 0, 0.5, 0.8629]], "relaxed_in": "r²SCAN", "starting_structure": "a guess, made by putting other elements into a known structure and scaling its cell"}, "values": {"filled_shells": {"Sc 3d": {"electrons_per_atom": 1.8, "centre_eV": -1.93, "lower_mark_eV": -6.1, "upper_mark_eV": -0.2}, "Pd 4d": {"electrons_per_atom": 9.2, "centre_eV": -3.96, "lower_mark_eV": -5.8, "upper_mark_eV": -2.1}, "Ir 5d": {"electrons_per_atom": 8.1, "centre_eV": -3.24, "lower_mark_eV": -5.8, "upper_mark_eV": -1.3}, "Ge 4s": {"electrons_per_atom": 1.4, "centre_eV": -9.18, "lower_mark_eV": -11.4, "upper_mark_eV": -2.7}, "Ge 4p": {"electrons_per_atom": 2.9, "centre_eV": -3.84, "lower_mark_eV": -7.1, "upper_mark_eV": -0.7}}, "states_at_the_fermi_level_per_eV_per_atom": 0.49, "mean_states_per_eV_per_atom_in_ranges_from_the_fermi_level": {"−1.5 to 0 eV": 0.5, "−0.3 to 0 eV": 0.48, "0 to 0.3 eV": 0.38, "0 to 1.5 eV": 0.47}, "shares_at_the_fermi_level_percent": {"Sc 3d": 42, "Ge 4p": 27, "Pd 4d": 11, "Ir 5d": 8, "Ge 4s": 4, "the rest": 7}, "states_at_the_fermi_level_per_eV_per_atom_of_its_element": {"Sc 3d": 1.04, "Pd 4d": 0.18, "Ir 5d": 0.4, "Ge 4s": 0.054, "Ge 4p": 0.34}}, "ground_state": {"method": "r²SCAN", "program": "our DFT code", "energy_above_hull_meV_per_atom": 130, "magnetic_order": "none"}, "notes_on_the_results": {"notes": ["Within 1.5 eV of the Fermi level the density of states, per eV and atom and averaged over about 0.1 eV, is highest (0.70) at +1.05 eV. Within 1.5 eV of the Fermi level it is lowest (0.32) at +0.30 eV."]}, "run_times": {"this_property": ["Our DFT code, r²SCAN single point with density of states (10 atoms, 324 k-points, 1,734-point k-mesh for the density of states): 35 s on 16 vCPUs (AMD EPYC)."]}}